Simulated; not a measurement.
{"material": "R-3c Ga₂O₃(0001) on P6₃mc CdS(0001)A", "family": "junctions of semiconductors and insulators", "design": {"substrate": "CdS", "film": "Ga2O3 R-3c", "fit": 1}, "method": "One abrupt interface between two stoichiometric slabs in vacuum, at 0 K, with the film strained to the substrate. Indices are on the axes of each space group's standard setting. Each crystal was relaxed beforehand in r²SCAN+rVV10 in VASP. The learned potential PET-MAD ranked its faces and endings, and with D3 chose the arrangement, and but for magnetic metals and some other magnets set the film's thinning and inner displacements and each slab's far face, which DFT holds as they are. r²SCAN+rVV10 in our DFT code (PAW, 480 eV, dipole correction) relaxed up to 6 Å on each side of the interface, and the same atoms of each slab alone, for up to three pairs of endings. The values are those of the pair with the highest work of separation less the cost of its two cuts, which is the potential's less what the bare slabs gain in DFT. Band edges are those of the unstrained bulk crystals in HSE06, plus any spin–orbit shift from r²SCAN in VASP, lined up by the atoms' potentials in each slab's middle, and followed to the interface along any field there.", "check_against_measurements": {"summary": "The valence offsets were compared with published measurements on 103 pairs, whatever face was measured, and the conduction offsets on 40, many of them derived from measured gaps. They were 0.91 and 0.93 eV off (root mean square). Half of the valence offsets were within 0.38 eV, but 19 missed by over 1 eV, and the worst by 3.9 eV. Sorted afterwards, those with a face that is said to be made neutral by a partly filled plane, or with a warning of a field, did no better than predicting no change, and those with a gap of over 6 eV were about 1.2 eV off. The work and the dipole are unchecked. About a fifth of the library was added after this comparison: most of its magnets, ordered alloys and semimetals, every crystal of over 24 atoms, and those with Pr, Nd or a noble gas.", "properties": {"valence offset": {"bar": "missed, with a mean error in a change of 0.92 eV, against a bar of 0.35 and 1.76 for predicting no change", "least_change_taken_as_resolved": "0.95 eV"}, "conduction offset": {"bar": "missed, with a mean error in a change of 0.70 eV, against a bar of 0.35 and 1.42 for predicting no change", "least_change_taken_as_resolved": "0.95 eV"}}}, "known_limit": "Our DFT code often warns that a k-mesh, which is shifted off Γ, lacks the crystal's symmetry. For 107 bulk crystals with that warning, the HSE06 gaps were within 0.1 eV of VASP's. Its effect on the slabs is untested.", "warnings": ["Nothing tests how far the two crystals would react in time, or whether this interface could be grown. Other faces, endings or oxygen contents can give very different values."], "caution": "Some of these results are doubtful; see the notes after them.", "substrate": {"formula": "CdS", "space_group": "P6_3mc", "lattice_lengths_A": [4.149, 4.149, 6.761], "face": "(0001)A", "cells_in_the_ending": 4, "outer_planes_before_relaxing": "Cd₃, S₄ at 0.8 Å", "on_the_relaxed_bare_face": "each element's outermost atom lies at a depth of 0.0 Å for Cd and 0.1 Å for S", "hse06_gap_eV": 2.19, "r2scan_rvv10_gap_without_spin_orbit_coupling_eV": 1.59, "spin_orbit_coupling_included": true, "bare_ionisation_energy_eV": 6.08, "bare_electron_affinity_eV": 3.89}, "film": {"formula": "Ga2O3", "space_group": "R-3c", "lattice_lengths_A": [4.985, 4.985, 13.421], "face": "(0001)", "cells_in_the_ending": 1, "outer_planes_before_relaxing": "Ga, O₃ at 0.8 Å, Ga at 1.6 Å, Ga at 2.2 Å", "on_the_relaxed_bare_face": "each element's outermost atom lies at a depth of 0.0 Å for Ga and 0.2 Å for O", "note": "The lattice lengths are the unstrained crystal's, and the bare levels the strained film's.", "hse06_gap_eV": 4.63, "r2scan_rvv10_gap_without_spin_orbit_coupling_eV": 3.53, "spin_orbit_coupling_included": true, "bare_ionisation_energy_eV": 7.42, "bare_electron_affinity_eV": 2.79}, "fit": "3 cells of Ga₂O₃(0001) on 4 of CdS(0001)A, with [1-100] along [11-20], in 59.6 Å² and 176 atoms; the film is strained by −3.9% and −3.9% in the plane and +3.1% along its normal", "values": {"valence_offset_eV": -1.08, "conduction_offset_eV": 1.37, "work_of_separation_J_per_m2": 1.33, "shortest_distance_across_A": 2.31, "interface_dipole_eV": 0.26, "alignment": "straddling (type I), with the lower conduction edge in CdS and the higher valence edge in CdS"}, "standard_errors": {}, "definitions": {"valence_offset_eV": "The film's valence edge less the substrate's.", "conduction_offset_eV": "The film's conduction edge less the substrate's.", "work_of_separation_J_per_m2": "The energy to part the interface into two relaxed slabs, with the film still strained.", "shortest_distance_across_A": "The shortest distance between an atom of the substrate and one of the film.", "interface_dipole_eV": "How far joining raises the film's levels against the substrate's, from where a common vacuum level puts them."}, "search": ["the learned potential PET-MAD, with D3's dispersion, relaxed 32 placings of 2 pairs of endings, and has a work of separation of 1.29 J/m² for this one", "CdS(0001)A is made neutral by a partly filled outer plane, and ends, before relaxing and in 4 cells of its face, in Cd₃, S₄ at 0.8 Å", "Ga₂O₃ ends, before relaxing and in one cell of its face, in Ga, O₃ at 0.8 Å, Ga at 1.6 Å, Ga at 2.2 Å"], "other_endings": ["in the same DFT with CdS ending in S, Cd₄ at 2.5 Å, which ranks 0.86 J/m² behind: valence offset +0.28 eV, conduction offset +2.72 eV, dipole +1.05 eV and work of separation 0.50 J/m², with a bare ionisation energy of 6.66 eV for CdS and Ga–S nearest across (its joined cell's furthest atom, of S, moved 2.69 Å; less sure, for a field in a slab, a rearranged joined cell and a rearranged bare slab)"], "bonding": "shortest distance across 2.31 Å (Ga–S, the film's atom first); contacts within 1.17 times their covalent radii and 0.7 Å of both atoms' shortest: Ga–S 5.0 per nm² at 2.31 Å, O–Cd 8.4 per nm² at 2.33–2.46 Å, Ga–Cd 1.7 per nm² at 2.97 Å", "structure": {"cell_A": [[8.298, 0.0, 0.0], [-4.149, 7.187, 0.0], [0.0, 0.0, 53.76]], "symbols": "Cd S S S S Cd Cd Cd Cd S S S S Cd Cd Cd Cd S S S S Cd Cd Cd Cd S S S S Cd Cd Cd Cd S S S S Cd Cd Cd Cd S S S S Cd Cd Cd Cd S S S S Cd Cd Cd Ga O O O Ga Ga O O O Ga Ga O O O Ga Ga O O O Ga Ga O O O Ga Ga O O O Ga Ga O O O Ga Ga O O O Ga Ga O O O Ga Ga O O O Ga Ga O O O Ga Ga O O O Ga Ga O O O Ga Ga O O O Ga Ga O O O Ga Ga O O O Ga Ga O O O Ga Ga O O O Ga Ga O O O Ga Ga O O O Ga Ga O O O Ga Ga O O O Ga Ga O O O Ga Ga O O O Ga", "substrate_atoms": 56, "positions_from_the_learned_potential_A": [[-0.06, 2.4, 6.56], [6.32, 1.29, 7.86], [4.14, 4.8, 7.49], [1.91, 1.29, 7.86], [-0.01, 4.65, 7.86], [2.19, 5.94, 8.52], [4.1, 2.54, 8.52], [-2.22, 5.96, 8.53], [-0.03, 2.43, 9.26], [2.07, 5.99, 11.13], [4.15, 2.39, 11.13], [-2.07, 5.99, 11.14], [0.0, 2.39, 11.63], [6.22, 1.2, 12.05], [4.15, 4.79, 12.05], [2.07, 1.2, 12.05], [-0.0, 4.79, 12.05], [6.22, 1.2, 14.59], [4.15, 4.79, 14.59], [2.07, 1.2, 14.59], [-0.0, 4.79, 14.59], [2.07, 5.99, 15.43], [4.15, 2.4, 15.43], [-2.07, 5.99, 15.43], [-0.0, 2.4, 15.43], [2.07, 5.99, 17.97], [4.15, 2.4, 17.97], [-2.07, 5.99, 17.97], [-0.0, 2.4, 17.97], [6.22, 1.2, 18.81], [4.15, 4.79, 18.81], [2.07, 1.2, 18.81], [-0.0, 4.79, 18.81], [6.22, 1.2, 21.35], [4.15, 4.79, 21.35], [2.07, 1.2, 21.35], [-0.0, 4.79, 21.35], [2.07, 5.99, 22.19], [4.15, 2.4, 22.19], [-2.07, 5.99, 22.19], [-0.0, 2.4, 22.19], [2.01, 6.03, 24.74], [4.03, 2.58, 24.72], [-1.95, 5.92, 24.7], [-0.11, 2.21, 24.73], [5.96, 1.28, 25.59], [4.14, 5.02, 25.57], [2.08, 1.15, 25.48], [0.07, 4.6, 25.5], [5.79, 0.64, 28.04], [4.87, 4.91, 28.01], [2.29, 0.89, 27.93], [0.58, 3.85, 28.0], [3.4, 3.06, 28.78], [-0.72, 5.89, 28.83], [-0.17, 1.11, 28.74], [4.94, 5.75, 47.2], [3.4, 6.56, 46.97], [4.99, 4.02, 46.97], [6.41, 1.88, 46.97], [7.7, 0.96, 45.99], [2.17, 5.75, 45.68], [6.42, 0.2, 44.64], [0.7, 0.23, 44.65], [-0.61, 2.45, 44.64], [4.93, 5.75, 43.75], [7.7, 0.96, 43.22], [-2.1, 6.48, 42.34], [3.67, 6.48, 42.34], [4.94, 4.29, 42.34], [2.17, 5.75, 41.45], [4.93, 5.75, 40.92], [0.9, 0.23, 40.03], [3.44, 5.02, 40.03], [6.32, 0.03, 40.03], [7.7, 0.96, 39.14], [2.17, 5.75, 38.61], [0.67, 1.69, 37.72], [6.43, 1.69, 37.72], [3.55, 6.68, 37.72], [4.94, 5.75, 36.83], [7.7, 0.96, 36.31], [3.68, 5.02, 35.43], [-2.09, 5.02, 35.41], [0.8, 0.03, 35.42], [2.17, 5.75, 34.58], [4.95, 5.74, 34.01], [3.46, 6.51, 33.17], [5.03, 4.09, 33.09], [6.33, 1.89, 33.11], [7.71, 0.96, 32.15], [2.18, 5.76, 31.85], [6.5, 0.16, 30.94], [0.72, 0.22, 30.71], [-0.65, 2.43, 30.76], [4.85, 5.65, 30.2], [4.94, 0.96, 47.2], [3.4, 1.77, 46.97], [0.84, 6.41, 46.97], [2.26, 4.27, 46.97], [3.55, 3.35, 45.99], [2.17, 0.96, 45.68], [2.27, 2.6, 44.64], [4.85, 2.62, 44.65], [3.54, 4.84, 44.64], [4.93, 0.96, 43.75], [3.55, 3.36, 43.22], [6.2, 1.69, 42.34], [3.67, 1.69, 42.34], [0.79, 6.68, 42.34], [2.17, 0.96, 41.45], [4.93, 0.96, 40.92], [5.05, 2.62, 40.03], [3.44, 0.23, 40.03], [2.17, 2.42, 40.03], [3.55, 3.36, 39.14], [2.17, 0.96, 38.61], [4.82, 4.09, 37.72], [2.28, 4.09, 37.72], [3.55, 1.89, 37.72], [4.94, 0.96, 36.83], [3.55, 3.35, 36.31], [3.66, 0.23, 35.42], [6.2, 0.24, 35.44], [4.94, 2.43, 35.41], [2.17, 0.96, 34.52], [4.94, 0.97, 34.0], [3.44, 1.69, 33.07], [0.87, 6.48, 33.18], [2.19, 4.26, 33.15], [3.54, 3.34, 32.13], [2.17, 0.94, 31.68], [2.25, 2.58, 30.75], [4.85, 2.67, 30.74], [3.43, 4.8, 30.86], [5.08, 0.96, 30.22], [0.79, 3.35, 47.2], [-0.74, 4.17, 46.97], [0.84, 1.62, 46.97], [-1.89, 6.67, 46.97], [-0.6, 5.75, 45.99], [6.32, 3.35, 45.68], [-1.88, 5.0, 44.64], [0.7, 5.02, 44.65], [3.54, 0.05, 44.64], [0.78, 3.35, 43.75], [-0.6, 5.75, 43.22], [2.05, 4.09, 42.34], [-0.48, 4.09, 42.34], [0.79, 1.89, 42.34], [6.32, 3.35, 41.45], [0.79, 3.35, 40.92], [0.9, 5.02, 40.03], [-0.71, 2.62, 40.03], [-1.98, 4.82, 40.03], [-0.6, 5.75, 39.14], [6.32, 3.36, 38.61], [0.67, 6.48, 37.72], [-1.86, 6.48, 37.72], [-0.6, 4.29, 37.72], [0.79, 3.35, 36.83], [-0.6, 5.75, 36.31], [-0.48, 2.62, 35.41], [2.05, 2.62, 35.41], [0.78, 4.81, 35.44], [6.32, 3.35, 34.52], [0.78, 3.35, 34.0], [-0.7, 4.1, 33.09], [0.9, 1.7, 33.07], [-1.98, 6.68, 33.07], [-0.6, 5.77, 32.15], [6.31, 3.36, 31.73], [-1.85, 4.99, 30.77], [0.7, 5.15, 30.88], [3.56, 0.09, 30.73], [0.74, 3.48, 30.28]], "relaxed_positions_A": [[-0.06, 2.4, 6.56], [6.32, 1.29, 7.86], [4.14, 4.8, 7.49], [1.91, 1.29, 7.86], [-0.01, 4.65, 7.86], [2.19, 5.94, 8.52], [4.1, 2.54, 8.52], [-2.22, 5.96, 8.53], [-0.03, 2.43, 9.26], [2.07, 5.99, 11.13], [4.15, 2.39, 11.13], [-2.07, 5.99, 11.14], [0.0, 2.39, 11.63], [6.22, 1.2, 12.05], [4.15, 4.79, 12.05], [2.07, 1.2, 12.05], [0.0, 4.79, 12.05], [6.22, 1.2, 14.59], [4.15, 4.79, 14.59], [2.07, 1.2, 14.59], [0.0, 4.79, 14.59], [2.07, 5.99, 15.43], [4.15, 2.4, 15.43], [-2.07, 5.99, 15.43], [0.0, 2.4, 15.43], [2.07, 5.99, 17.97], [4.15, 2.4, 17.97], [-2.07, 5.99, 17.97], [0.0, 2.4, 17.97], [6.22, 1.2, 18.81], [4.15, 4.79, 18.81], [2.07, 1.2, 18.81], [0.0, 4.79, 18.81], [6.22, 1.2, 21.35], [4.15, 4.79, 21.35], [2.07, 1.2, 21.35], [0.0, 4.79, 21.35], [2.07, 5.99, 22.19], [4.15, 2.4, 22.19], [-2.07, 5.99, 22.19], [0.0, 2.4, 22.19], [2.01, 6.04, 24.74], [4.02, 2.6, 24.72], [-1.95, 5.92, 24.7], [-0.11, 2.22, 24.72], [5.96, 1.28, 25.58], [4.14, 5.04, 25.58], [2.07, 1.16, 25.47], [0.07, 4.6, 25.51], [5.78, 0.64, 28.04], [4.86, 4.9, 28.01], [2.27, 0.88, 27.94], [0.57, 3.86, 28.0], [3.4, 3.04, 28.78], [-0.72, 5.9, 28.84], [-0.18, 1.1, 28.76], [4.94, 5.75, 47.2], [3.41, 6.57, 46.97], [5.0, 4.02, 46.97], [6.41, 1.88, 46.97], [7.71, 0.96, 45.99], [2.17, 5.75, 45.68], [6.42, 0.21, 44.64], [0.7, 0.23, 44.65], [-0.61, 2.45, 44.64], [4.94, 5.75, 43.75], [7.71, 0.96, 43.22], [-2.09, 6.49, 42.34], [3.67, 6.49, 42.33], [4.94, 4.29, 42.33], [2.18, 5.75, 41.45], [4.94, 5.75, 40.92], [0.91, 0.23, 40.03], [3.44, 5.02, 40.03], [6.32, 0.03, 40.03], [7.71, 0.96, 39.14], [2.17, 5.75, 38.61], [0.67, 1.69, 37.72], [6.44, 1.69, 37.72], [3.56, 6.69, 37.72], [4.94, 5.75, 36.83], [7.71, 0.96, 36.31], [3.68, 5.02, 35.44], [-2.09, 5.02, 35.41], [0.8, 0.03, 35.42], [2.17, 5.76, 34.58], [4.95, 5.75, 34.01], [3.46, 6.52, 33.18], [5.04, 4.09, 33.1], [6.33, 1.89, 33.12], [7.72, 0.96, 32.15], [2.18, 5.76, 31.85], [6.5, 0.16, 30.94], [0.73, 0.21, 30.73], [-0.64, 2.44, 30.77], [4.86, 5.65, 30.2], [4.94, 0.96, 47.2], [3.41, 1.78, 46.97], [0.85, 6.42, 46.97], [2.26, 4.28, 46.97], [3.56, 3.36, 45.99], [2.17, 0.96, 45.68], [2.27, 2.6, 44.64], [4.85, 2.62, 44.65], [3.54, 4.85, 44.64], [4.94, 0.96, 43.75], [3.56, 3.36, 43.22], [6.21, 1.69, 42.34], [3.67, 1.69, 42.33], [0.79, 6.69, 42.33], [2.18, 0.96, 41.45], [4.94, 0.96, 40.92], [5.06, 2.63, 40.03], [3.44, 0.23, 40.03], [2.17, 2.43, 40.03], [3.56, 3.36, 39.14], [2.17, 0.96, 38.61], [4.82, 4.09, 37.72], [2.29, 4.09, 37.72], [3.56, 1.9, 37.72], [4.94, 0.96, 36.83], [3.56, 3.36, 36.31], [3.67, 0.24, 35.42], [6.2, 0.24, 35.44], [4.94, 2.43, 35.41], [2.18, 0.96, 34.52], [4.94, 0.97, 34.0], [3.45, 1.7, 33.08], [0.87, 6.48, 33.18], [2.19, 4.26, 33.16], [3.55, 3.35, 32.13], [2.18, 0.95, 31.69], [2.25, 2.58, 30.76], [4.86, 2.67, 30.76], [3.43, 4.8, 30.87], [5.09, 0.96, 30.21], [0.79, 3.36, 47.2], [-0.74, 4.17, 46.97], [0.85, 1.62, 46.97], [-1.89, 6.67, 46.97], [-0.59, 5.75, 45.99], [6.32, 3.36, 45.68], [-1.87, 5.0, 44.64], [0.7, 5.02, 44.65], [3.54, 0.06, 44.64], [0.79, 3.36, 43.75], [-0.59, 5.75, 43.22], [2.06, 4.09, 42.34], [-0.48, 4.09, 42.33], [0.79, 1.9, 42.33], [6.32, 3.36, 41.45], [0.79, 3.36, 40.92], [0.91, 5.02, 40.03], [-0.71, 2.63, 40.03], [-1.98, 4.82, 40.03], [-0.59, 5.75, 39.14], [6.32, 3.36, 38.61], [0.67, 6.49, 37.72], [-1.86, 6.49, 37.72], [-0.59, 4.29, 37.72], [0.79, 3.36, 36.83], [-0.59, 5.75, 36.31], [-0.48, 2.62, 35.41], [2.06, 2.62, 35.42], [0.79, 4.81, 35.44], [6.32, 3.36, 34.52], [0.79, 3.35, 34.01], [-0.7, 4.11, 33.1], [0.9, 1.7, 33.08], [-1.98, 6.68, 33.08], [-0.59, 5.78, 32.15], [6.32, 3.36, 31.74], [-1.84, 4.99, 30.78], [0.71, 5.15, 30.89], [3.56, 0.1, 30.75], [0.75, 3.48, 30.28]], "largest_force_eV_per_A": 0.03}, "notes_on_the_results": {"warnings": ["The slab of CdS carries a field, by which its levels are put 0.22 eV higher at the interface than in its middle. The values are less sure for that.", "CdS's bare levels, and so the dipole, are those of its partly filled plane, and may be far from a real surface's. So may the line-up, where the crystals hardly bond.", "The joined cell has rearranged, moving an atom of Cd in CdS by 1.4 Å, and another search could end elsewhere."]}, "run_times": ["structure search with the learned potential PET-MAD and D3 (176 atoms): 555 s on 16 vCPUs (AMD EPYC).", "r²SCAN+rVV10 potentials and edges of a bulk crystal in our DFT code, 2 runs (4 to 10 atoms): 5 s each on 16 vCPUs (AMD EPYC, Intel Xeon).", "HSE06 band edges of a bulk crystal in our DFT code, 2 runs (4 to 10 atoms): 7 to 23 s each on 16 vCPUs (AMD EPYC, Intel Xeon).", "r²SCAN+rVV10 relaxation of a slab in our DFT code, 5 runs (56 to 176 atoms): 40 to 789 s each on 16 vCPUs (AMD EPYC, Intel Xeon).", "r²SCAN+rVV10 single point of a slab in our DFT code, 5 runs (56 to 176 atoms): 65 to 524 s each on 16 vCPUs (AMD EPYC, Intel Xeon)."]}